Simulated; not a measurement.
{"series": "Adsorption of compounds of In on bare amorphous InGaZnO₄", "what_changes": "the ligands", "about": "These values are gathered from the members' own records, and the series may have further members that aren't given here. A pair of members is compared in the methods that have both. The methods disagree on it if two put it in opposite orders, each by more than any stated margin, and it's otherwise too close to tell if one is within that margin. Signs are counted likewise. A percentage is null where the mean size is within the margin. Agreement between methods doesn't show that they're right.", "quantities": [{"quantity": "adsorption energy, in eV", "methods_and_checks": ["Plane-wave PAW DFT, with one adsorbate in a periodic slab's cell. A learned potential proposed the poses, r²SCAN+rVV10 relaxed the best, and the other functionals took its lowest structure, which they relaxed again on metals and left as it was elsewhere, so another form may be lower in them. Each value is for the lowest structure found in which the adsorbate stays whole, counted from the clean slab and the free adsorbate, and is negative for binding. A member that reacted in every start, or in effect in its lowest structure, is missing. Reactions weren't searched for and no barrier was calculated, so a member with no remark on a lower product may be only metastable too. Members can also differ in their cell, as each one's coverage shows, and unlike surfaces in their slab's thickness and in how fully they're ended."], "members": [{"member": "InCl3", "note": "0.9 per nm²; In bonded to the surface's O at 2.11 Å; counted from the monomer, though its vapour can be largely dimers; its class is unchecked against measurements", "r²SCAN+rVV10": -3.55, "rev-vdW-DF2": -2.91, "RPBE-D3": -2.63, "HSE06-D3": -3.5, "ωB97M-V": -3.53}, {"member": "InEt3", "note": "0.9 per nm²; In bonded to the surface's O at 2.25 Å; the search also met a lower product of a reaction, at -2.98 eV in r²SCAN+rVV10; its class is unchecked against measurements", "r²SCAN+rVV10": -2.09, "rev-vdW-DF2": -1.66, "RPBE-D3": -1.64, "HSE06-D3": -2.06, "ωB97M-V": -2.02}, {"member": "InMe2(dmp)", "note": "0.9 per nm²; In bonded to the surface's O at 2.09 Å, with 1 In–C bond much stretched; the search also met a lower product of a reaction, at -2.69 eV in r²SCAN+rVV10; its class is unchecked against measurements; its own record has a doubt", "r²SCAN+rVV10": -2.1, "rev-vdW-DF2": -1.72, "RPBE-D3": -1.67, "HSE06-D3": -2.04, "ωB97M-V": -2.05}, {"member": "In(NMe2)3", "note": "0.9 per nm²; In bonded to the surface's O at 2.15 Å; counted from the monomer, though its vapour can be largely dimers; its class is unchecked against measurements", "r²SCAN+rVV10": -4.78, "rev-vdW-DF2": -3.92, "RPBE-D3": -3.73, "HSE06-D3": -4.52, "ωB97M-V": -4.73}], "agreement": {"margin": 0.05, "all methods": {"on_each_member's_sign": {"agree": 4, "disagree": 0}, "on_each_pair's_order": {"agree": 5, "disagree": 0, "too_close_to_tell": 1}}, "rev-vdW-DF2 against r²SCAN+rVV10": {"on_each_member's_sign": {"agree": 4, "disagree": 0}, "on_each_pair's_order": {"agree": 5, "disagree": 0, "too_close_to_tell": 1}, "mean_difference": 0.578, "mean_absolute_difference_as_percent_of_the_mean_size": 18.5, "mean_absolute_difference_in_changes_between_members_as_percent_of_their_mean_size": 17.3}, "RPBE-D3 against r²SCAN+rVV10": {"on_each_member's_sign": {"agree": 4, "disagree": 0}, "on_each_pair's_order": {"agree": 5, "disagree": 0, "too_close_to_tell": 1}, "mean_difference": 0.713, "mean_absolute_difference_as_percent_of_the_mean_size": 22.8, "mean_absolute_difference_in_changes_between_members_as_percent_of_their_mean_size": 24.5}, "HSE06-D3 against r²SCAN+rVV10": {"on_each_member's_sign": {"agree": 4, "disagree": 0}, "on_each_pair's_order": {"agree": 5, "disagree": 0, "too_close_to_tell": 1}, "mean_difference": 0.1, "mean_absolute_difference_as_percent_of_the_mean_size": 3.2, "mean_absolute_difference_in_changes_between_members_as_percent_of_their_mean_size": 7.4}, "ωB97M-V against r²SCAN+rVV10": {"on_each_member's_sign": {"agree": 4, "disagree": 0}, "on_each_pair's_order": {"agree": 5, "disagree": 0, "too_close_to_tell": 1}, "mean_difference": 0.0475, "mean_absolute_difference_as_percent_of_the_mean_size": 1.5, "mean_absolute_difference_in_changes_between_members_as_percent_of_their_mean_size": 1.6}}}]}